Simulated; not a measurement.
{"reaction": "Rh(EtCp)(CO) + HBr → RhH(EtCp)Br(CO)", "what": "Oxidative addition in the gas: the metal inserts into the Br–H bond of HBr.", "abbreviations": {"EtCp": "ethylcyclopentadienyl, C7H9"}, "about": "One reaction of two uncharged molecules in the gas. The first is a precursor for atomic layer or chemical vapour deposition, a fragment of one or the product of its earlier exchanges, and the other a co-reactant, etchant, by-product or radical that it may meet. Such reactions run where doses overlap, and are only analogues of those on a surface. The reaction was listed by rule, so the same pair may react faster in another way, and its molecules may never have been made. Each is taken as a monomer, though some, such as BH3 and many of Al's, dimerise. Formulas show which atoms are joined, and no multiple bonds.", "method": {"program": "PySCF 2.15.1, in Gaussian basis sets with density fitting. Elements beyond Kr have scalar-relativistic core potentials, and lighter ones no relativity.", "search": "The learned potential OrbMol-v2 searched each molecule's shapes, conformers and spins. It sought the path from random guesses with the bonds half made, and by drawing the free molecules together, and followed each saddle down on both sides. Isomers of one complex are taken to interconvert freely.", "structures": "The lowest few forms of each molecule and the lowest path's saddles were relaxed in ωB97X-D3(BJ), in def2-TZVP with def2-SVP on C and H. So were that path's intermediates, and the reactants' complex and the deepest one where the potential binds them by over 34 kJ/mol, in one whole spin. That functional also gave the harmonic vibrations (by finite differences), the dipoles, the Mayer bond orders and the Hirshfeld charges, whose free atoms are spherical, spin-restricted Hartree–Fock ones.", "energies": "Single points on those structures in def2-TZVPD, with no counterpoise correction. ωB97M-V is the main method, and each molecule has the spin that is lowest in it. Open shells are unrestricted, and so is a singlet saddle, pair's complex or molecule with a partly filled d shell, where ωB97X-D3(BJ) finds that lower. Those states were tested for stability only in that functional, from which the others start. The d⁰ molecules of Cr, Ru and Os were tested too, unless a doubt says otherwise, but are taken as open shells only where all four functionals prefer that by 8 kJ/mol or more, since exact exchange favours it. Other singlet molecules are restricted and untested. r²SCAN has no exact exchange, and usually puts barriers too low. Spin–orbit coupling is left out, but for the levels of free O, OH and halogen atoms, which are from separate first-order PBE0 runs in our DFT code.", "thermal_terms": "Ideal gases at 1 bar, of rigid rotors with unscaled harmonic vibrations, each in one conformer. The entropy of modes under about 100 cm⁻¹ is damped by Grimme's formula. All the methods share these terms.", "rates": "Transition-state theory from the free reactants over each saddle, with Eckart's tunnelling. That is in series with their meeting, as hard spheres 5 Å across, and with the products' parting, by detailed balance with such a meeting (or for a single product, with its falling apart at kT/h). They're forward rates, in the limit of high pressure, with any complex in a steady state. An error of 10 kJ/mol changes one eightfold at 300 °C. The shared entropies' error can be tenfold too, and isn't in the spread."}, "known_errors": ["Against measurements on small molecules, ωB97M-V missed three of our five marks. Its reaction enthalpies are off by 7 kJ/mol on average (8%) in 27 cases with no transition metal, which passed, and by 20 (24%) in 14 with one, which missed. Its 16 rates of abstraction are off threefold on average, which passed. Its 12 other rates are off twentyfold, and their changes between like cases by 106%, which missed. The worst are its only two of transition metals: Ti(NMe2)4 with NH3 is ten million times too slow, for no known reason, and Fe(CO)4 with H2, which changes spin, 20,000 times too fast. Its 20 activation energies are off by 7 kJ/mol (42%), which missed. In that order CCSD(T), which lacks that Ti case, is off by 6%, 16%, elevenfold, eightfold and 21%. Four more cases have no calculated rate. Nearly all the rates are of silanes and germanes, and none is of Mo, W, Ru, Rh or Ir, nor of an exchange between centres, a silylation, an addition to an oxo or a transfer of O.", "In 47 random cases with a rate, most of them small, a separate search from other random starts gave one over ten times higher in 1 (2%), by 300,000 times, and over ten times lower in 2.", "DFT refines only the potential's lowest saddle for a stage, unless that fails. "], "molecules": {"Rh(EtCp)(CO)": {"spin": "singlet", "other_spins_over_it_kJ_mol": {"triplet": {"ωB97M-V": 6.3, "PW6B95-D3(BJ)": 6.6, "PBE0-D3(BJ)": 3.0, "r²SCAN-D4": 2.0}}, "charges_e": ["Rh +0.21"], "dipole_D": 2.0, "symmetry_number": 1}, "HBr": {"spin": "singlet", "reacting_bonds": ["Br–H 1.42 Å, order 0.99"], "charges_e": ["Br -0.10"], "dipole_D": 0.95, "symmetry_number": 1}, "RhH(EtCp)Br(CO)": {"spin": "singlet", "reacting_bonds": ["Rh–Br 2.45 Å, order 0.84", "Rh–H 1.54 Å, order 0.85"], "charges_e": ["Rh +0.31"], "dipole_D": 5.52, "symmetry_number": 1}}, "the_parted_bond_in_the_product": "Br–H 2.75 Å, order 0.00", "reaction_enthalpy_at_298_K_kJ_mol": {"ωB97M-V": -192.2, "PW6B95-D3(BJ)": -186.7, "PBE0-D3(BJ)": -195.5, "r²SCAN-D4": -208.1, "range": "21.4 kJ/mol, 11% of their mean size", "signs": "agree"}, "of_which_zero_point_kJ_mol": 13.9, "reaction_entropy_at_298_K_J_mol_K": -160.0, "ωB97M-V_reaction_free_energy_at_1_bar_kJ_mol": {"100 °C": -132.1, "200 °C": -115.5, "300 °C": -98.9, "400 °C": -82.3}, "paths": [{"whole_spin": "singlet", "tries": 88, "path": "The lowest found. A lower one may exist.", "stages": [{"no_barrier": "On the potential the free reactants can fall together into the product with no barrier. ωB97X-D3(BJ) single points at 27 places on that approach, from +6 to -206 kJ/mol over those molecules in their lowest spins, show none over 4 kJ/mol, though one between two of them wouldn't show, and that functional and basis tend to bind more than ωB97M-V does."}], "lowest_complexes_found": [{"what": "the reactants' complex", "enthalpy_over_the_free_reactants_at_298_K_kJ_mol": {"ωB97M-V": -73.1, "PW6B95-D3(BJ)": -70.6, "PBE0-D3(BJ)": -77.4, "r²SCAN-D4": -79.5, "range": "8.9 kJ/mol, 12% of their mean size", "signs": "agree"}, "entropy_at_298_K_J_mol_K": -140.0, "parting": ["Br–H 1.43 Å, order 0.94"], "forming": ["Rh–Br 2.49 Å, order 0.48", "Rh–H 3.17 Å, order 0.00"], "charge_on_the_first_reactants_atoms_e": -0.16}]}], "rates": {"no_saddle": "The methods enter only by the reaction's free energy, so their agreement says nothing of the rate's error.", "°C": [100, 200, 300, 400], "log10_rate_constant_cm3_per_molecule_and_s": {"hard spheres": [-9.5, -9.5, -9.4, -9.4]}, "ωB97M-V_log10_chance_per_collision": [0.0, 0.0, 0.0, 0.0], "ωB97M-V_limited_at_300_°C_by": "the reactants' meeting, so this is only a ceiling, and the need to line up can make the real rate far lower"}, "doubts": ["A single product has to lose its energy in collisions, so at a reactor's low pressure the rate can be far lower, or the product may fall apart in another way."], "run_times": ["search over shapes, conformers and spins, with the learned potential OrbMol-v2, 3 runs (2 to 21 atoms): 14 to 220 s each on 4 vCPUs (AMD EPYC, Intel Xeon).", "ωB97X-D3(BJ) relaxations and vibrations, and single points in four functionals, in PySCF (19 atoms): 4,053 s on 16 vCPUs (AMD EPYC).", "ωB97X-D3(BJ) relaxations and vibrations, and single points in four functionals, in PySCF (2 atoms): 10 s on 4 vCPUs (AMD EPYC).", "ωB97X-D3(BJ) relaxations and vibrations, and single points in four functionals, in PySCF (21 atoms): 4,215 s on 8 vCPUs (Intel Xeon).", "search for a reaction's path, with the learned potential OrbMol-v2 (21 atoms): 831 s on 16 vCPUs (AMD EPYC).", "ωB97X-D3(BJ) single points along a path, in PySCF (21 atoms): 2,732 s on 8 vCPUs (Intel Xeon).", "ωB97X-D3(BJ) relaxation of a complex, its vibrations, and single points in four functionals, in PySCF (21 atoms): 4,923 s on 8 vCPUs (AMD EPYC)."]}